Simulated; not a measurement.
{"film": "amorphous In–W oxide (In:W = 5:1)", "defect": "one H in an oxygen vacancy", "series": "Single H atoms in oxygen vacancies in amorphous In–W oxide (In:W = 5:1), from site to site", "method": "Plane-wave PAW DFT in our DFT code, at the one k-point (¼, ¼, ¼) and at the film's own fixed lattice. r²SCAN found the structures, with the middle of a smooth cutoff at 330 eV in the searches and then at 540 eV. HSE06, DD-PBE0 and HISS are single points at those structures, at 510 eV. DD-PBE0 has 1/ε∞ = 0.258 of exact exchange, by the film's calculated ε∞, and HISS is a double range-separated hybrid. An even number of electrons was relaxed without spin, and then tested for a lower magnetic state in r²SCAN, but in the hybrids' single points only at saddles with a narrow gap, and where W has about a fifth or more of r²SCAN's highest filled level. \"HSE06, relaxed\" is no single point, but has each structure converged again in HSE06. At each charge DFT relaxed starting structures about the site, and for a full shell that stayed there a learned potential proposed more. The lowest form at the site was taken, which needn't be the lowest in the cell. Where hops were searched, it then settled, step by step, into any lower minimum that it reaches with its electrons kept, either over less than 0.2 eV or, if that minimum is no hop away, by a way no higher than its lowest hop. Values are for the settled form unless they say otherwise. No search was made for single electrons on one or two W ions, which r²SCAN may not hold. Only forms with the H on metal were searched, and a hydroxyl beside trapped electrons may lie lower, as one did by 1.1 eV in r²SCAN in a cell of amorphous SnO₂. Further electrons count as the defect's if a metal within 4.2 Å of the H has a good share of them, so their trap may be a new bond beside it. Some starts at −1 moved metals, an O or the H by 1 to 3 Å to make room for one, and how fast such a form arises is unknown. The learned potential followed up only the first round of those starts, and only where that gave a new or lower form. A hop moves an O or H by over 1.5 Å to another site, or changes what an H is bonded to. It keeps any trapped electrons at every minimum and saddle on its way, and in r²SCAN has a barrier back of at least 0.15 eV. Its barrier is r²SCAN's highest saddle over the start, with no zero-point energy or correction for images. Where it has several, those within 0.1 eV of that one were tested too, and some lower ones, as where its prefactor is large. Its rate adds the waiting time over any of them that lengthens the wait by a quarter or more in some method. An untested one may still be the slowest. A rate is along that one way, and counts no time in any minimum but the start. A hop's end may fall further. A single hop may be undone, so these aren't the activation energies of diffusion. Climbing-image nudged elastic bands (NEBs) ran towards the likeliest neighbouring minima. A saddle was sought at each hump, and any that converged was relaxed down both sides, until saddles, or NEBs with no hump, joined the two ends, or a few rounds had run. The lowest hops found are given, with each sort of end in turn. Rates are from harmonic transition-state theory with quantum modes and no thermal expansion, times Skodje and Truhlar's tunnelling factor for a parabolic barrier. A prefactor is one saddle's rate divided by exp(−barrier/kT), so it includes the zero-point energy, which the barrier leaves out. Every method's rate has r²SCAN's prefactor, in which any other mode within 15 cm⁻¹ of zero counts as 15. The modes are the whole cell's, at the lower cutoff. Structures and charges are r²SCAN's. A metal counts as bonded to O and to H within 2.65 and 2.45 Å for In and 2.55 and 2.25 Å for W. A bond to O is broken or made if it passes that by 0.15 Å on both sides. Coordinates are in Å from the O, the vacant site, the H or the middle of two H.", "film's_making": "The film is modelled by 6 cubic and periodic cells of 165 atoms, with no surface and no hydrogen of their own. They're fully oxidised (In at +3, W at +6), so no cation dopes them, and they have no carriers. A learned potential cooled each from a melt, at 30 K/ps from 1,900 to 700 K, at no pressure. Its cations began mixed at random, and cells so small can't show whether they would separate. r²SCAN relaxed the cells to zero pressure, though a cube keeps a shear stress, mostly of 1 to 2 GPa, and aged them: it put a vacancy (neutral, and +2) or a proton at each O, or a hydride beside each metal atom, relaxed, undid that and relaxed again, and kept forms that were over 0.04 eV lower with no O–O or metal–metal bond. A wider search can still find lower ones. A sputtered or ALD film isn't made so, and its structure may differ.", "known_errors": "A random sample of defects was repeated, across some tens of amorphous oxides of In or Sn with various other cations. At the same structures, 55 r²SCAN barriers differed in VASP by 0.04 eV (root mean square; 5% of their mean). Against the RPA at the same structures, 227 barriers differed by 14% of their mean in r²SCAN, 8% in HSE06, 7% in DD-PBE0 and 18% in HISS (root mean squares). On average r²SCAN's were 7% lower, and HISS's 7% higher. The following tests are of the same methods in amorphous In–Ga–Zn oxides, and not in this film. At 34 sites r²SCAN's search was repeated with twice the effort and another seed. Of their 50 lowest barriers, 37 stayed within 0.05 eV. The rest moved by a median of 24%, and three several-fold, mostly as the defect began in another form. At the full cutoff and with opposite finite differences, 12 hops' r²SCAN prefactors moved by 0.08 of a decade (root mean square; 20%), but the harmonic approximation itself wasn't tested. Converged again in cells eight times as large, in r²SCAN at the lower cutoff, 61 barriers moved by 0.10 eV (root mean square; 12% of their mean), and most where the defect rearranges the film widely. Nine more had saddles whose filled level lay over r²SCAN's conduction edge or within 0.3 eV of it, and at least four of those ionised. Even with their electrons kept at the defect, the nine fell by 25% on average (17% in HSE06 at those structures), and two by over 75%.", "lab_check": "Nothing that this method gives for defects in this film has been checked against measurements. Against six measured amorphous oxides with Sn or Mg, HSE06's gaps were on average 31% too narrow, and HISS's and DD-PBE0's 12 and 15% off (root mean squares). What follows is of the same method in oxides of In, Ga and Zn alone. We found no measured barrier or rate that is known to be this defect's, so these values are unchecked. Models of films' anneals and transistors' drift that were built on like calculations have missed their tests against measurements.", "cell": {"atoms": "In50 W10 O105", "side_Å": 13.28, "film's_density_g/cm³": 6.73}, "site": "cell 2, site 163 (In3), an O that was chosen at random, apart from its cell's others", "charges": [{"charge": "+1", "start": {"vacant_O_site_in_the_perfect_film": {"its_metals_(and_how_many_O_each_has)": "In at 2.11 Å (5 O), In at 2.14 Å (6 O), In at 2.14 Å (5 O)", "Bader_charge_e": -1.28, "electron's_potential_energy_over_the_mean_at_O_eV": 0.53}, "hydrogen_is": "H on metal", "hydrogen": [{"nearest_O_Å": 2.556, "its_metals": "In at 1.96 Å (4 O), In at 2.03 Å (4 O), In at 2.25 Å (5 O)", "Bader_charge_e": -0.49}]}, "search": "36 relaxations at neighbouring places, 22 NEBs and 29 saddles", "ionising": "It can give electrons to the conduction band, as it becomes a hydroxyl. In r²SCAN the lowest such way found has its top 1.00 eV over the start. That is only an upper bound, and has no rate, since the band lies well over its true edge at this k-point. That way is lower than any hop that was found at this charge, so in r²SCAN it would probably ionise first.", "hops": [{"hop": "from H on metal to a hydroxyl", "saddles_on_the_way": 1, "H_moves_Å": [3.94], "film's_change": {"furthest_move": "In by 0.95 Å", "move_over_0.5_Å": "2 In and 3 O", "bonds_broken": "2 In–O", "bonds_made": "2 In–O"}, "saddle": {"its_unstable_mode_moves_most": "H", "hydrogen": [{"nearest_O_Å": 1.439, "next_O_Å": 2.64, "between_those_O_Å": 3.25, "nearest_O's_metals": "In at 2.07 Å (5 O), In at 2.17 Å (5 O)", "its_metals": "In at 2.00 Å (4 O), In at 2.02 Å (4 O), In at 2.40 Å (5 O)", "Bader_charge_e": -0.19}], "atoms_within_3.5_Å_of_the_moving_H_xyz": "H 0.00 0.00 0.00; O -0.98 0.90 0.54; In -0.28 -1.58 1.19; In 1.75 0.38 -0.93; In -1.34 -0.75 -1.85; O 0.00 0.70 -2.55; O -1.96 -1.84 -0.08; O 1.82 2.13 0.16; In 0.30 2.30 1.59; In -2.83 1.66 -0.01; O -0.49 -0.90 3.17; O 3.11 -1.17 -0.44; O 1.45 -2.51 1.72", "imaginary_wavenumber_cm⁻¹": 1267}, "end": {"hydrogen_is": "a hydroxyl", "hydrogen": [{"nearest_O_Å": 0.974, "next_O_Å": 2.24, "between_those_O_Å": 2.83, "nearest_O's_metals": "In at 2.25 Å (6 O), In at 2.27 Å (5 O)", "Bader_charge_e": 0.58}], "trapped_electrons": {"of_the_highest_filled_level": "In with 3 O has 20% (and gains 0.66 e), In with 4 O has 14% (and gains 0.43 e)", "closest_of_those_metals": "In–In at 2.91 Å, against 3.48 in the perfect film"}}, "end_over_the_start_eV": {"r²SCAN": -0.44, "HSE06": -0.6, "DD-PBE0": -0.58, "HISS": -0.53}, "barrier's_range_across_methods": {"eV": 0.09, "percent_of_their_mean": 9}, "repeats": [{"method": "Exact exchange with RPA correlation in our DFT code, on r²SCAN's orbitals, with a screening cutoff of 200 eV and at the same k-point and structures. The program warns of so coarse a mesh, but in one InGaZnO₄ cell a 2×2×2 one moved a level and two barriers by under 0.01 eV (about 1% of a barrier).", "barrier_eV": 1.16}], "zero-point_change_eV": -0.04, "rates": {"100 °C": {"prefactor_THz": 360.0, "log10_of_the_rate_per_second": {"r²SCAN": -0.7, "HSE06": 0.5, "DD-PBE0": 0.3, "HISS": -0.4, "HSE06, relaxed": 0.5}, "range_in_decades": 1.3, "H's_rate_over_D's": 3.6}, "250 °C": {"prefactor_THz": 150.0, "log10_of_the_rate_per_second": {"r²SCAN": 3.3, "HSE06": 4.1, "DD-PBE0": 4.0, "HISS": 3.5, "HSE06, relaxed": 4.2}, "range_in_decades": 0.9, "H's_rate_over_D's": 2.1}, "400 °C": {"prefactor_THz": 120.0, "log10_of_the_rate_per_second": {"r²SCAN": 5.6, "HSE06": 6.3, "DD-PBE0": 6.1, "HISS": 5.8, "HSE06, relaxed": 6.3}, "range_in_decades": 0.7, "H's_rate_over_D's": 1.8}}, "notes": ["At the end, relaxing in HSE06 led to another structure, with a move of 0.6 Å, so that has no value."]}, {"hop": "from H on metal to a hydroxyl", "saddles_on_the_way": 1, "H_moves_Å": [1.74], "film's_change": {"furthest_move": "In by 0.47 Å", "bonds_broken": "1 In–O", "bonds_made": "2 In–O"}, "saddle": {"its_unstable_mode_moves_most": "H", "hydrogen": [{"nearest_O_Å": 1.388, "next_O_Å": 2.54, "between_those_O_Å": 2.81, "nearest_O's_metals": "In at 2.18 Å (5 O), In at 2.21 Å (6 O), In at 2.41 Å (6 O), In at 2.49 Å (6 O)", "its_metals": "In at 2.16 Å (4 O), In at 2.21 Å (6 O)", "Bader_charge_e": -0.06}], "imaginary_wavenumber_cm⁻¹": 1411}, "end": {"hydrogen_is": "a hydroxyl", "hydrogen": [{"nearest_O_Å": 0.979, "next_O_Å": 2.6, "between_those_O_Å": 3.04, "nearest_O's_metals": "In at 2.22 Å (6 O), In at 2.29 Å (6 O), In at 2.35 Å (6 O)", "Bader_charge_e": 0.5}], "trapped_electrons": {"of_the_highest_filled_level": "In with 4 O has 13% (and gains 0.45 e), In with 4 O has 11% (and gains 0.42 e)", "closest_of_those_metals": "In–In at 3.14 Å, against 3.48 in the perfect film"}}, "end_over_the_start_eV": {"r²SCAN": 0.6, "HSE06": 0.53, "DD-PBE0": 0.56, "HISS": 0.8, "HSE06, relaxed": 0.49}, "barrier_eV": {"r²SCAN": 1.35, "HSE06": 1.4, "DD-PBE0": 1.44, "HISS": 1.72, "HSE06, relaxed": 1.4}, "barrier's_range_across_methods": {"eV": 0.37, "percent_of_their_mean": 26}, "zero-point_change_eV": -0.1, "rates": {"100 °C": {"prefactor_THz": 2300.0, "log10_of_the_rate_per_second": {"r²SCAN": -2.8, "HSE06": -3.6, "DD-PBE0": -4.0, "HISS": -7.9, "HSE06, relaxed": -3.6}, "range_in_decades": 5.0, "H's_rate_over_D's": 5.3}, "250 °C": {"prefactor_THz": 500.0, "log10_of_the_rate_per_second": {"r²SCAN": 1.7, "HSE06": 1.2, "DD-PBE0": 0.9, "HISS": -1.9, "HSE06, relaxed": 1.2}, "range_in_decades": 3.6, "H's_rate_over_D's": 2.3}, "400 °C": {"prefactor_THz": 300.0, "log10_of_the_rate_per_second": {"r²SCAN": 4.4, "HSE06": 4.0, "DD-PBE0": 3.7, "HISS": 1.6, "HSE06, relaxed": 4.0}, "range_in_decades": 2.8, "H's_rate_over_D's": 1.9}}}, {"hop": "H moves among the metals", "saddles_on_the_way": 1, "H_moves_Å": [3.13], "film's_change": {"furthest_move": "In by 0.71 Å", "move_over_0.5_Å": "1 In", "bonds_broken": "2 In–O", "bonds_made": "2 In–O"}, "saddle": {"its_unstable_mode_moves_most": "H", "hydrogen": [{"nearest_O_Å": 1.99, "its_metals": "In at 1.76 Å (5 O), In at 2.33 Å (5 O)", "Bader_charge_e": -0.34}], "atoms_within_3.5_Å_of_the_moving_H_xyz": "H 0.00 0.00 0.00; In -0.55 -1.19 -1.17; O -0.12 0.29 1.97; O 1.14 0.35 -1.98; In -1.68 1.31 0.95; O -1.19 -2.34 0.71; In 0.22 -1.74 2.15; In 2.76 0.39 -0.50; O -2.50 -0.23 -1.34; In -0.08 2.06 -2.15; O -1.78 2.42 -0.94; O 2.59 1.76 0.98; In 1.19 1.87 2.50; O 1.01 -2.51 -2.20; O -0.24 3.12 1.57", "imaginary_wavenumber_cm⁻¹": 399}, "end": {"hydrogen_is": "H on metal", "hydrogen": [{"nearest_O_Å": 2.214, "its_metals": "In at 1.84 Å (5 O), In at 2.02 Å (5 O), In at 2.06 Å (5 O)", "Bader_charge_e": -0.43}]}, "end_over_the_start_eV": {"r²SCAN": 1.14, "HSE06": 1.15, "DD-PBE0": 1.15, "HISS": 1.18, "HSE06, relaxed": 1.12}, "barrier's_range_across_methods": {"eV": 0.13, "percent_of_their_mean": 9}, "zero-point_change_eV": -0.03, "rates": {"100 °C": {"prefactor_THz": 35.0, "log10_of_the_rate_per_second": {"r²SCAN": -6.7, "HSE06": -7.2, "DD-PBE0": -7.4, "HISS": -8.4, "HSE06, relaxed": -6.6}, "range_in_decades": 1.8, "H's_rate_over_D's": 1.4}, "250 °C": {"prefactor_THz": 31.0, "log10_of_the_rate_per_second": {"r²SCAN": -0.9, "HSE06": -1.3, "DD-PBE0": -1.4, "HISS": -2.1, "HSE06, relaxed": -0.9}, "range_in_decades": 1.3, "H's_rate_over_D's": 1.3}, "400 °C": {"prefactor_THz": 30.0, "log10_of_the_rate_per_second": {"r²SCAN": 2.3, "HSE06": 2.0, "DD-PBE0": 1.9, "HISS": 1.3, "HSE06, relaxed": 2.3}, "range_in_decades": 1.0, "H's_rate_over_D's": 1.3}}}]}], "note_on_the_runs": "A run of rough relaxations has up to four, with the time of all and the steps of the longest.", "run_times": ["rough r²SCAN relaxations of a search, in our DFT code, 9 runs (165 atoms): 690 to 2,230 s each on 4 vCPUs (AMD EPYC, Intel Xeon).", "rough r²SCAN bands, with their saddles and descents, in our DFT code, 22 runs (165 atoms): 435 to 9,470 s each on 4 vCPUs (AMD EPYC, Intel Xeon).", "r²SCAN saddle search and single point, in our DFT code, 4 runs (165 atoms): 643 to 1,086 s each on 8 vCPUs (Intel Xeon).", "single points in HSE06, DD-PBE0, HISS, with the search for lower states, in our DFT code, 6 runs (165 atoms): 48 to 79 s each on one H100.", "HSE06 saddle search and single point, in our DFT code, 3 runs (165 atoms): 35 to 61 s each on one H100.", "r²SCAN relaxation and single point, in our DFT code, 3 runs (165 atoms): 512 to 633 s each on 8 vCPUs (Intel Xeon).", "HSE06 relaxation and single point, in our DFT code, 3 runs (165 atoms): 25 to 42 s each on one H100.", "the whole cell's rough r²SCAN force constants, by finite differences, in our DFT code, 4 runs (165 atoms): 188 to 267 s each on one H100.", "single point with r²SCAN, then the RPA, in our DFT code, 2 runs (165 atoms): 336 to 340 s each on one H100."]}